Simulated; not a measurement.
{"what": "One Ne atom of 25 eV hits amorphous SiO₂ with 1.4 free OH per nm², along the normal, as an ion from a plasma would", "aimed_at": "point 1 of an evenly scattered sequence", "series": "Other records change one of the energy, the projectile, the angle, the aim and the surface.", "method": "Born–Oppenheimer dynamics on r²SCAN forces from plane-wave PAW DFT in VASP, at a cutoff of 400 eV, with the PAW files O_GW_new, Si_GW, H_GW and Ne_GW, the Γ point, Gaussian smearing of 0.08 eV and no dipole correction. Our script moved the atoms by velocity Verlet, with a varying time step. The slab was relaxed in r²SCAN, to forces of 0.12 eV/Å, and starts at rest, with no thermal or zero-point motion. The Ne arrives as a neutral atom with 25 eV far from the surface, and stands for an ion that has been neutralised on its way in. The atoms at the slab's back are on weak springs, with friction and a mass of at least 16 daltons, so that they take up the shock as a deep solid would. Atoms over 6.8 Å to the side of the first contact have a weaker friction, which takes up what would have spread sideways, unless the projectile has touched them or they're off their sites. Spin-polarised states are tried as atoms come loose. They're also tried every 70 steps while a bond is broken. From 235 fs on, up to 32 more trials come every four steps while a recoil of B, C, N, O, S, Se, Mo or W that has been torn from its bonds has no moment, or has come back with a high spin (when a lower one is tried), and up to 20 of them every ten steps while a bond is broken and there's no spin. A torn recoil counts as loose. If a trial's state is lower, and the atom or group that gains the moment is loose, that gets the difference back as motion, having been pulled back by too high a state. Otherwise the difference is lost. Whatever comes clear of the slab is taken out of the cell, and its energy is corrected for the rest of its way by calculating it and the slab apart. The run ends 60 fs after the last atom had 1 eV or was on its way out, or at a limit of time or steps. It goes on for up to 510 fs after the hardest collision while a halogen, or a projectile heavier than He, is driven in and most of the energy is potential, since it may then rebound. If a bond has changed, an atom other than H is over 2 Å from its place, or the slab has gained or lost an atom, it's then relaxed with its back held, which is a sudden quench.", "surface": "The slab was cut from a glass that the learned potential PET-MAD-S 1.6 quenched from the melt, and that r²SCAN+rVV10 relaxed to zero stress. Its lower part is held, and the cut bonds there are capped with H or OH. That potential chose which silanols to condense, and annealed the top, and r²SCAN+rVV10 then chose among several forms. This is one patch of 1.5 nm² of one glass, whose sites differ from each other and from other patches'. It has strained small rings, and hollows about 5 Å deep. Its two silanols are a vicinal pair, with no hydrogen bond. One top Si is strongly flattened, and may be unusually reactive. For this impact it was repeated sideways, to 2 times the area. The cell is Si₅₈O₁₁₆H₁₆, over 290 Å², and 10.0 Å thick. Here only 38 atoms count as its back, and the rest are free.", "known_errors": "This is one trajectory, and no yield or mean. The first collision changes smoothly with the aim and the energy, but what leaves and what damage stays can change wholly with a shift of a few tenths of an Å, as a real surface's vibrations would bring. The surface is undamaged, where one under a plasma is soon disordered. The electrons stay in their ground state, so an ion's neutralisation energy and any heating of the electrons are left out. Along the part of its path that lies no more than 1 Å outside the slab, Lindhard and Scharff's formula puts the projectile's loss to them at 1.5 eV (6% of its energy), which is only a rough guide for so slow an atom, and ignores the slab's gap, which should lessen it. The usual cells' sizes and frictions were tested with the learned potential NEP89 and a ZBL repulsion, on 780 impacts of Ar at 25 to 75 eV on 13 surfaces, against cells of about 800 to 1,500 atoms, which for the amorphous ones were wider but no deeper. The projectile's fate was the same in 97%, and the energy that it kept differed by a mean 0.4% of the impact's. Where either cell lost an atom off its top, both lost as many in about 70%. The counts of broken bonds differed by 28% of their mean. This sort of impact hasn't been checked against measurements.", "doubts": ["Some of these results are doubtful; see the notes after them."], "depths": "Depths count down from the host's top, which is the highest atom of its own elements in the slab at rest, outside any loose molecule, and are negative above that. Bonds are judged by distance.", "first_atoms_near_the_line_of_flight_in_r²SCAN": [{"atom": "O", "depth_Å": 0.64, "off_the_line_by_Å": 0.34, "bonded_to": "2 Si", "its_shortest_bond_Å": 1.64, "Bader_charge_e": -1.59}, {"atom": "Si", "depth_Å": 1.21, "off_the_line_by_Å": 1.46, "bonded_to": "4 O", "its_shortest_bond_Å": 1.63, "Bader_charge_e": 3.21}, {"atom": "Si", "depth_Å": 1.16, "off_the_line_by_Å": 1.74, "bonded_to": "4 O", "its_shortest_bond_Å": 1.62, "Bader_charge_e": 3.22}, {"atom": "O", "depth_Å": 2.79, "off_the_line_by_Å": 1.17, "bonded_to": "2 Si", "its_shortest_bond_Å": 1.6, "Bader_charge_e": -1.62}], "outcome_in_r²SCAN": "The Ne is reflected, and keeps 1.03 eV (4.1% of its energy). Nothing else leaves within 388 fs. Once relaxed, atoms of the slab that have moved by over 1 Å: 1 Si, 2 O and 1 H (the deepest began 1.2 Å beneath the host's top). The furthest move is 4.90 Å. Bonds between its remaining atoms that are broken: 2 Si–O. New ones: 1 Si–O (1.62 Å).", "the_trajectory_in_r²SCAN": {"fs": 388, "steps": 272, "the_projectile's_greatest_depth_Å": 1.31, "its_closest_approaches_Å": {"H": 1.88, "O": 1.34, "Si": 2.04}, "falls_to_a_lower_electronic_state": ["0.11 eV at 91 fs"], "what_came_clear": [{"what": "Ne", "through": "the top", "clear_after_fs": 328, "kinetic_energy_far_away_eV": 1.03, "degrees_from_the_normal": 52, "turned_by_degrees": 128, "cost_of_the_rest_of_its_way_when_taken_out_eV": 0.02}], "greatest_kinetic_energy_of_one_of_the_slab's_atoms_eV": {"O": {"in_the_trajectory": 16.56, "from_a_head-on_collision_of_two_free_atoms": 24.67}, "Si": {"in_the_trajectory": 1.03, "from_a_head-on_collision_of_two_free_atoms": 24.33}, "H": {"in_the_trajectory": 0.58, "from_a_head-on_collision_of_two_free_atoms": 4.53}}, "where_the_energy_is_at_the_end_eV": {"the_motion_of_all_that_left": 1.03, "the_motion_of_all_that_stayed": 6.26, "potential_energy": 8.35, "taken_up_by_friction": 9.86, "lost_in_changes_of_electronic_state": 0.11, "lost_by_the_total's_error": -0.59}, "some_steps": {"columns": ["fs", "the projectile's depth, Å", "its kinetic energy, eV", "its nearest atom, Å", "the slab's kinetic energy, eV", "the potential energy, eV"], "rows": [[0.8, -2.17, 24.99, "O 2.83", 0.0, 0.01], [5.1, -1.53, 24.64, "O 2.19", 0.0, 0.31], [9.4, -0.88, 20.48, "O 1.58", 0.24, 4.16], [13.6, -0.41, 6.64, "O 1.34", 6.85, 11.56], [16.9, -0.24, 2.61, "O 1.62", 15.86, 6.44], [29.6, -0.04, 2.73, "Si 2.18", 10.99, 11.27], [41.5, 0.05, 2.89, "O 2.53", 7.32, 14.77], [53.5, 0.12, 2.99, "O 2.65", 5.19, 16.78], [101.5, 0.37, 3.08, "O 3.18", 5.52, 15.55], [152.5, 0.74, 2.19, "H 2.25", 5.96, 14.8], [246.5, 0.62, 1.01, "O 2.63", 8.04, 11.03], [324.9, -0.94, 1.04, "H 3.18", 7.73, 8.76], [365.4, null, null, null, 7.16, 8.15]]}}, "the_hardest_collision": {"about": "The step with the greatest force on the projectile, before anything had left. Its potential energy counts from the slab at rest and the projectile far away, and is a single point in each method on r²SCAN's structures.", "fs": 13.6, "depth_Å": -0.41, "nearest_atom": "O", "distance_Å": 1.34, "r²SCAN_force_eV_per_Å": 41.8, "the_projectile's_kinetic_energy_eV": 6.64, "potential_energy_eV": {"r²SCAN": 11.56, "r²SCAN+rVV10": 11.49, "PBEsol": 11.0, "RPBE": 11.79}, "the_methods'_spread": "0.79 eV, which is 3% of the impact's energy"}, "afterwards": {"about": "The slab was relaxed in r²SCAN to forces of 0.06 eV/Å, which can leave a few tenths of an eV of strain. The lasting energy is that of this slab, and of each atom or group that was taken out, relaxed and at rest, over the untouched slab's and the free projectile's. The other methods' are single points on r²SCAN's structures.", "lasting_energy_eV (negative is downhill)": {"r²SCAN": 1.69, "r²SCAN+rVV10": 1.65, "PBEsol": 1.72, "RPBE": 1.76}, "methods_on_its_sign": "they agree", "starting_places_with_no_like_atom_within_1_Å": "1 Si, 2 O and 1 H", "the_furthest_moves_of_over_1_Å": ["H from -0.20 3.49 -0.50 to -0.81 -1.17 0.91", "O from -0.26 2.53 -0.36 to -0.75 -0.83 0.01", "O from 0.34 0.05 -0.64 to 2.06 -0.03 -1.39", "Si from 0.76 1.56 -1.16 to 1.64 1.38 -1.76"]}, "starting_structure": {"about": "36 atoms at and beneath the first contact, relaxed in r²SCAN. All places are in Cartesian Å, with x and y from the aim, and z from the host's top. The line of flight crosses x = y = 0 at z = 2.08.", "cell": [[11.864, 12.041, 0.0], [-12.232, 12.041, 0.0], [0.0, 0.0, 24.0]], "r²SCAN_gap_on_these_k-points_eV": 5.86, "atoms": ["H 4.17 0.26 0.15", "O 4.64 1.09 0.00", "O -0.26 2.53 -0.36", "H -0.20 3.49 -0.50", "O 0.34 0.05 -0.64", "O 1.33 -2.35 -0.69", "O 2.31 2.00 -0.81", "Si 3.93 2.18 -0.97", "O -1.27 -2.51 -0.99", "O -2.42 -5.01 -1.08", "Si 0.76 1.56 -1.16", "Si 0.03 -1.46 -1.21", "O 2.95 -4.78 -1.60", "O 0.35 -4.40 -1.65", "Si 1.81 -3.58 -1.69", "Si -1.27 -4.01 -1.71", "O 4.24 1.94 -2.58", "O 2.66 -2.59 -2.70", "O -0.20 -1.15 -2.79", "O 0.59 1.72 -2.79", "O -1.62 -4.15 -3.35", "O -1.20 3.53 -3.41", "Si 0.19 2.83 -3.90", "Si -2.58 4.18 -3.97", "O 1.39 3.92 -3.98", "Si 2.94 -1.91 -4.14", "O 4.29 -1.02 -4.16", "O 0.57 -3.23 -4.20", "Si 0.23 -1.64 -4.25", "Si -0.39 -4.51 -4.36", "O -3.61 2.99 -4.38", "O 1.67 -0.95 -4.55", "O -0.95 -1.48 -5.32", "O -0.01 2.28 -5.41", "O -3.10 -0.32 -6.02", "Si -2.17 -1.59 -6.37"]}, "notes_on_the_results": {"doubts": ["The total energy rose by up to 0.59 eV (2% of the impact's energy)."]}, "run_times": ["r²SCAN relaxation in VASP, 2 runs (190 atoms): 3,736 to 6,048 s each on 32 vCPUs (Intel Xeon).", "single points of a free atom or molecule in VASP, in several spin states (r²SCAN) (1 atoms): 35 s on 16 vCPUs (AMD EPYC).", "a leg of a r²SCAN trajectory in VASP, 9 runs (191 atoms): 3,487 to 7,876 s each on 32 vCPUs (AMD EPYC, Intel Xeon).", "r²SCAN relaxation in VASP, after an impact, 2 runs (190 atoms): 2,234 to 10,604 s each on 32 vCPUs (AMD EPYC).", "single points in VASP (r²SCAN, r²SCAN+rVV10, PBEsol, RPBE), 3 runs (190 to 191 atoms): 607 to 868 s each on 32 vCPUs (AMD EPYC, Intel Xeon).", "single points of a free atom or molecule in VASP, in several spin states (r²SCAN, r²SCAN+rVV10, PBEsol, RPBE) (1 atoms): 72 s on 16 vCPUs (AMD EPYC).", "r²SCAN single point in VASP, with Bader's charges by critic2 (190 atoms): 335 s on 32 vCPUs (AMD EPYC)."]}